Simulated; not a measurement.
{"formula": "Ba3Rh2ZrO9", "space_group": "P6_3/mmc", "property": "orbital make-up of the electronic states", "method": {"name": "r²SCAN, with Löwdin's projections of the states", "program": "our DFT code", "known_error": "In our tests on 61 crystals, our DFT code and VASP agreed within 0.05 eV on a centre and 1 point on a share nine times in ten, but another choice of orbitals often changes a share by 10 to 60% of itself, and typically moves a centre by 0.1 eV, or by 0.3 for an early metal's d and 0.7 for a metal's p."}, "notes": ["Our DFT code projects the states on free atoms' orbitals, made orthogonal by Löwdin's method, and our own script averages over energy, so counts and shares are approximate.", "A shell's centre is the mean energy of the middle 80% of its filled states, over all its element's atoms, and its marks are the means around their 10% and 90% points. Its count includes its share of the bonds, so a formally empty shell has one too.", "What a shell has below the lowest energy that is counted, as in the 2s bands of N, O and F, is left out, so its count can be short.", "Energies are from the Fermi level, and states are counted down to −12 eV, or −17 for Ba 5p. A shell may have gaps between its marks, so its centre is a mean and needn't be a level. Weight in a distant band can pull a mark far out, and the centre too.", "Densities of states are of both spins, and are converged to about 5%, except beside narrow peaks and in dips. Those at the Fermi level are averaged over about 0.1 eV, so beside a steep edge they take in its tail.", "The rest of the states lies in shells that aren't named, such as most elements' outer s, or in no orbital, as between the atoms. Most metals' empty p shells aren't projected on, so their neighbours' counts and shares take in part of that weight.", "The empty d shell of Ba is projected on for the shares, and not for the counts.", "The d shell of Ba is wide enough to take in part of the neighbours' states, so its weight at the Fermi level can be too high.", "These states are calculated without spin–orbit coupling, which would split Ba 5p.", "The remaining notes are on the crystal's structure and ground state.", "Without a U, r²SCAN can turn an insulating oxide or halide with moments into a metal.", "r²SCAN can give a metal moments that are too large, or that the real one lacks, and can choose the wrong order."], "caution": "The crystal's structure or ground state is in some doubt; see the notes after the results.", "values": {"filled_shells": {"Ba 5p": {"electrons_per_atom": 5.9, "centre_eV": -11.65, "lower_mark_eV": -11.9, "upper_mark_eV": -10.6}, "Rh 4d": {"electrons_per_atom": 7.0, "centre_eV": -3.66, "lower_mark_eV": -6.1, "upper_mark_eV": -0.5}, "Zr 4d": {"electrons_per_atom": 1.9, "centre_eV": -4.03, "lower_mark_eV": -6.4, "upper_mark_eV": -1.8}, "O 2p": {"electrons_per_atom": 5.0, "centre_eV": -3.25, "lower_mark_eV": -5.8, "upper_mark_eV": -1.2}}, "states_at_the_fermi_level_per_eV_per_atom": 0.26, "mean_states_per_eV_per_atom_in_ranges_from_the_fermi_level": {"−1.5 to 0 eV": 0.46, "−0.3 to 0 eV": 0.3, "0 to 0.3 eV": 0.24, "0 to 1.5 eV": 0.088}, "shares_at_the_fermi_level_percent": {"Rh 4d": 50, "O 2p": 43, "Ba 5d": 3, "Zr 4d": 1, "the rest": 2}, "states_at_the_fermi_level_per_eV_per_atom_of_its_element": {"Ba 5d": 0.042, "Rh 4d": 0.97, "Zr 4d": 0.032, "O 2p": 0.19}}, "structure": {"cell": {"a": 5.799, "c": 14.375}, "sites": [["Ba", "2b", 0, 0, 0.25], ["Ba", "4f", "1/3", "2/3", 0.0928], ["Rh", "4f", "1/3", "2/3", 0.6606], ["Zr", "2a", 0, 0, 0], ["O", "6h", 0.5131, 0.0262, 0.25], ["O", "12k", 0.1696, 0.3392, 0.5826]], "relaxed_in": "r²SCAN", "starting_structure": "a guess, made by putting other elements into another crystal's structure, and relaxing or resizing it with learned potentials"}, "ground_state": {"method": "r²SCAN", "program": "our DFT code", "energy_above_hull_meV_per_atom": 0, "magnetic_order": "ferromagnetic"}, "notes_on_the_results": {"notes": ["Within 1.5 eV of the Fermi level the density of states, per eV and atom and averaged over about 0.1 eV, is highest (0.78) at −0.50 eV. It stays above half of that from −1.08 to −0.28 eV. Within 1.5 eV of the Fermi level it is lowest (0.000) at +1.30 eV.", "The remaining notes are on the crystal's structure and ground state.", "The Rh ions lie on a symmetry axis and, by a rough count from the net moment, may have their d level partly filled, and no run started from a Jahn–Teller distortion that alternates from ion to ion. So r²SCAN could have missed a gap that needs such a distortion, or an order of the orbitals or charges.", "The ground state's Fermi level lies about 0.5 eV below a gap of about 1.6 eV, with 4 holes between them for every 30 atoms.", "The ground state leaves out spin–orbit coupling, which is strong on Rh, and can change or remove the moments, and with them the order and any gap."]}, "run_times": {"this_property": ["Our DFT code, r²SCAN single point with density of states, 2 runs (30 atoms, 147 k-points, 845-point k-mesh for the density of states, spin-polarised): 84 to 88 s each on 16 vCPUs (AMD EPYC).", "Of these, the runs added for the analysis of the shells (methods run: r²SCAN) used 22 vCPU-minutes.", "Of these, the runs added for the analysis of the Fermi level (methods run: r²SCAN) used 23 vCPU-minutes.", "A calculation may also rest on runs that weren't added for it."]}}